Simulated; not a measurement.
{"series": "Competing phases: perovskite ATiO₃ with 1 Sn for Ti in 8 formula units, stress-free", "what_changes": "A", "about": "These values are gathered from the members' own records, and the series may have further members that aren't given here. A pair of members is compared in the methods that have both. The methods disagree on it if two put it in opposite orders, each by more than any stated margin, and it's otherwise too close to tell if one is within that margin. Signs are counted likewise. A percentage is null where the mean size is within the margin. Agreement between methods doesn't show that they're right.", "quantities": [{"quantity": "its energy over the compounds into which it could split, in meV per formula unit", "methods_and_checks": ["DFT in VASP at 0 K, in small ordered cells, from structures that the learned potential PET-MAD proposed. Each functional has its own relaxations, but for HSE06, which is on the r²SCAN+rVV10 structures. For such cells it has no check against measurements. A doped cell is one arrangement in one shape of cell, either of which can decide the sign of a change."], "members": [{"member": "Ba", "r²SCAN+rVV10": -5.7, "PBEsol": -6.6, "LDA": -5.7, "HSE06": -4.5}, {"member": "Ca", "r²SCAN+rVV10": 22.8, "PBEsol": 23.5, "LDA": 24.7, "HSE06": 20.8}, {"member": "Sr", "r²SCAN+rVV10": 20.2, "PBEsol": 20.5, "LDA": 22.3, "HSE06": 22.3}], "agreement": {"margin": 1.5, "all methods": {"on_each_member's_sign": {"agree": 3, "disagree": 0}, "on_each_pair's_order": {"agree": 2, "disagree": 0, "too_close_to_tell": 1}}, "PBEsol against r²SCAN+rVV10": {"on_each_member's_sign": {"agree": 3, "disagree": 0}, "on_each_pair's_order": {"agree": 3, "disagree": 0}, "mean_difference": 0.0333, "mean_absolute_difference_as_percent_of_the_mean_size": 3.9, "mean_absolute_difference_in_changes_between_members_as_percent_of_their_mean_size": 5.6}, "LDA against r²SCAN+rVV10": {"on_each_member's_sign": {"agree": 3, "disagree": 0}, "on_each_pair's_order": {"agree": 3, "disagree": 0}, "mean_difference": 1.33, "mean_absolute_difference_as_percent_of_the_mean_size": 8.2, "mean_absolute_difference_in_changes_between_members_as_percent_of_their_mean_size": 7.4}, "HSE06 against r²SCAN+rVV10": {"on_each_member's_sign": {"agree": 3, "disagree": 0}, "on_each_pair's_order": {"agree": 2, "disagree": 0, "too_close_to_tell": 1}, "mean_difference": 0.433, "mean_absolute_difference_as_percent_of_the_mean_size": 10.9, "mean_absolute_difference_in_changes_between_members_as_percent_of_their_mean_size": 14.4}}}]}